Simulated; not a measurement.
{"material": "R3m InSe(0001) on Pbam Pb₃O₄(110)", "family": "junctions of semiconductors and insulators", "design": {"substrate": "Pb3O4", "film": "InSe R3m", "fit": 1}, "method": "One abrupt interface between two stoichiometric slabs in vacuum, at 0 K, with the film strained to the substrate. Indices are on the axes of each space group's standard setting. Each crystal was relaxed beforehand in r²SCAN+rVV10 in VASP. The learned potential PET-MAD ranked its faces and endings, and with D3 chose the arrangement, and but for magnetic metals and some other magnets set the film's thinning and inner displacements and each slab's far face, which DFT holds as they are. r²SCAN+rVV10 in our DFT code (PAW, 480 eV, dipole correction) relaxed up to 6 Å on each side of the interface, and the same atoms of each slab alone, for up to three pairs of endings. The values are those of the pair with the highest work of separation less the cost of its two cuts, which is the potential's less what the bare slabs gain in DFT. Band edges are those of the unstrained bulk crystals in HSE06, plus any spin–orbit shift from r²SCAN in VASP, lined up by the atoms' potentials in each slab's middle, and followed to the interface along any field there.", "check_against_measurements": {"summary": "The valence offsets were compared with published measurements on 103 pairs, whatever face was measured, and the conduction offsets on 40, many of them derived from measured gaps. They were 0.91 and 0.93 eV off (root mean square). Half of the valence offsets were within 0.38 eV, but 19 missed by over 1 eV, and the worst by 3.9 eV. Sorted afterwards, those with a face that is said to be made neutral by a partly filled plane, or with a warning of a field, did no better than predicting no change, and those with a gap of over 6 eV were about 1.2 eV off. The work and the dipole are unchecked. About a fifth of the library was added after this comparison: most of its magnets, ordered alloys and semimetals, every crystal of over 24 atoms, and those with Pr, Nd or a noble gas.", "properties": {"valence offset": {"bar": "missed, with a mean error in a change of 0.92 eV, against a bar of 0.35 and 1.76 for predicting no change", "least_change_taken_as_resolved": "0.95 eV"}, "conduction offset": {"bar": "missed, with a mean error in a change of 0.70 eV, against a bar of 0.35 and 1.42 for predicting no change", "least_change_taken_as_resolved": "0.95 eV"}}}, "known_limit": "Our DFT code often warns that a k-mesh, which is shifted off Γ, lacks the crystal's symmetry. For 107 bulk crystals with that warning, the HSE06 gaps were within 0.1 eV of VASP's. Its effect on the slabs is untested.", "warnings": ["Nothing tests how far the two crystals would react in time, or whether this interface could be grown. Other faces, endings or oxygen contents can give very different values."], "substrate": {"formula": "Pb3O4", "space_group": "Pbam", "lattice_lengths_A": [6.808, 9.883, 3.439], "face": "(110)", "cells_in_the_ending": 1, "outer_planes_before_relaxing": "Pb₂O, O at 0.5 Å, O₂ at 1.6 Å, Pb₂O at 2.0 Å", "on_the_relaxed_bare_face": "each element's outermost atom lies at a depth of 0.0 Å for O and 0.1 Å for Pb", "hse06_gap_eV": 1.74, "r2scan_rvv10_gap_without_spin_orbit_coupling_eV": 1.23, "spin_orbit_coupling_included": true, "bare_ionisation_energy_eV": 5.57, "bare_electron_affinity_eV": 3.83}, "film": {"formula": "InSe", "space_group": "R3m", "lattice_lengths_A": [4.022, 4.022, 25.297], "face": "(0001)", "cells_in_the_ending": 1, "outer_planes_before_relaxing": "Se, In at 1.3 Å", "on_the_relaxed_bare_face": "each element's outermost atom lies at a depth of 0.0 Å for Se and 1.3 Å for In", "note": "The lattice lengths are the unstrained crystal's, and the bare levels the strained film's.", "hse06_gap_eV": 1.12, "r2scan_rvv10_gap_without_spin_orbit_coupling_eV": 0.8, "spin_orbit_coupling_included": true, "bare_ionisation_energy_eV": 5.66, "bare_electron_affinity_eV": 4.54}, "fit": "6 cells of InSe(0001) on 2 of Pb₃O₄(110), with [10-10] along [001], in 82.5 Å² and 184 atoms; the film is strained by −0.5% and −1.3% in the plane and +0.7% along its normal", "values": {"valence_offset_eV": -0.02, "conduction_offset_eV": -0.64, "work_of_separation_J_per_m2": 0.25, "shortest_distance_across_A": 3.14, "interface_dipole_eV": 0.07, "alignment": "between types I and II, as the two valence edges are nearly level"}, "standard_errors": {}, "definitions": {"valence_offset_eV": "The film's valence edge less the substrate's.", "conduction_offset_eV": "The film's conduction edge less the substrate's.", "work_of_separation_J_per_m2": "The energy to part the interface into two relaxed slabs, with the film still strained.", "shortest_distance_across_A": "The shortest distance between an atom of the substrate and one of the film.", "interface_dipole_eV": "How far joining raises the film's levels against the substrate's, from where a common vacuum level puts them."}, "search": ["the learned potential PET-MAD, with D3's dispersion, relaxed 32 placings, and has a work of separation of 0.27 J/m² for this one", "Pb₃O₄ ends, before relaxing and in one cell of its face, in Pb₂O, O at 0.5 Å, O₂ at 1.6 Å, Pb₂O at 2.0 Å", "InSe ends, before relaxing and in one cell of its face, in Se, In at 1.3 Å"], "other_endings": [], "bonding": "shortest distance across 3.14 Å (Se–O, the film's atom first); contacts within 1.17 times their covalent radii and 0.7 Å of both atoms' shortest: none", "structure": {"cell_A": [[6.878, 0.0, 0.0], [0.0, 12.001, 0.0], [0.0, 0.0, 60.48]], "symbols": "O Pb Pb O O O Pb Pb O O O Pb Pb O O Pb Pb O O O Pb Pb O O O Pb Pb O O Pb Pb O O O Pb Pb O O O Pb Pb O O Pb Pb O O O Pb Pb O O O Pb Pb O O Pb Pb O O O Pb Pb O O O Pb Pb O O Pb Pb O O O Pb Pb O O O Pb Pb O O Pb Pb O O O Pb Pb O O O Pb Pb O O Pb Pb O O O Pb Pb O O O Pb Pb O Se In In Se Se In In Se Se In In Se Se In In Se Se In In Se Se In In Se Se In In Se Se In In Se Se In In Se Se In In Se Se In In Se Se In In Se Se In In Se Se In In Se Se In In Se Se In In Se Se In In Se Se In In Se", "substrate_atoms": 112, "positions_from_the_learned_potential_A": [[6.88, 10.56, 7.29], [1.72, 3.04, 7.43], [1.72, 9.08, 7.51], [1.72, 5.42, 7.78], [1.72, 1.0, 8.76], [0.0, 3.39, 8.88], [6.88, 11.63, 9.12], [0.0, 5.6, 9.12], [6.88, 7.76, 9.4], [1.72, 10.24, 9.54], [1.72, 5.71, 10.58], [1.72, 2.17, 10.9], [1.72, 8.1, 10.95], [0.0, 0.59, 11.05], [0.0, 6.72, 12.85], [1.72, 11.21, 12.97], [1.72, 5.15, 13.06], [1.72, 1.62, 13.35], [1.72, 9.09, 14.36], [0.0, 11.58, 14.51], [0.0, 7.72, 14.77], [0.0, 1.72, 14.77], [0.0, 3.87, 15.02], [1.72, 6.36, 15.17], [1.72, 1.83, 16.18], [1.72, 10.3, 16.48], [1.72, 4.24, 16.57], [0.0, 8.73, 16.68], [0.0, 2.86, 18.46], [1.72, 7.34, 18.58], [1.72, 1.28, 18.66], [1.72, 9.76, 18.96], [1.72, 5.22, 19.97], [0.0, 7.71, 20.12], [0.0, 3.86, 20.37], [0.0, 9.86, 20.37], [0.0, 0.01, 20.63], [1.72, 2.5, 20.78], [1.72, 9.97, 21.79], [1.72, 6.44, 22.09], [1.72, 0.38, 22.17], [0.0, 4.86, 22.29], [6.88, 10.99, 24.08], [1.72, 3.49, 24.18], [1.72, 9.42, 24.24], [1.72, 5.87, 24.57], [1.72, 1.35, 25.57], [0.0, 3.82, 25.74], [6.88, 11.97, 25.99], [6.88, 5.99, 26.03], [6.87, 8.19, 26.23], [1.72, 10.59, 26.37], [1.72, 6.16, 27.37], [1.71, 2.52, 27.61], [1.72, 8.56, 27.69], [6.88, 0.99, 27.82], [3.44, 10.56, 7.29], [5.16, 3.04, 7.43], [5.16, 9.08, 7.51], [5.16, 5.42, 7.78], [5.16, 1.0, 8.76], [3.44, 3.39, 8.88], [3.44, 11.63, 9.12], [3.44, 5.6, 9.12], [3.44, 7.76, 9.4], [5.16, 10.24, 9.54], [5.16, 5.71, 10.58], [5.16, 2.17, 10.9], [5.16, 8.1, 10.95], [3.44, 0.59, 11.05], [3.44, 6.72, 12.85], [5.16, 11.21, 12.97], [5.16, 5.15, 13.06], [5.16, 1.62, 13.35], [5.16, 9.09, 14.36], [3.44, 11.58, 14.51], [3.44, 7.72, 14.77], [3.44, 1.72, 14.77], [3.44, 3.87, 15.02], [5.16, 6.36, 15.17], [5.16, 1.83, 16.18], [5.16, 10.3, 16.48], [5.16, 4.24, 16.57], [3.44, 8.73, 16.68], [3.44, 2.86, 18.46], [5.16, 7.34, 18.58], [5.16, 1.28, 18.66], [5.16, 9.76, 18.96], [5.16, 5.22, 19.97], [3.44, 7.71, 20.12], [3.44, 3.86, 20.37], [3.44, 9.86, 20.37], [3.44, 0.01, 20.63], [5.16, 2.5, 20.78], [5.16, 9.97, 21.79], [5.16, 6.44, 22.09], [5.16, 0.38, 22.17], [3.44, 4.86, 22.29], [3.44, 11.0, 24.08], [5.16, 3.49, 24.18], [5.15, 9.42, 24.23], [5.15, 5.88, 24.57], [5.15, 1.35, 25.57], [3.44, 3.82, 25.75], [3.44, 11.97, 26.01], [3.44, 5.99, 26.02], [3.44, 8.19, 26.23], [5.15, 10.59, 26.38], [5.16, 6.17, 27.37], [5.16, 2.52, 27.62], [5.15, 8.57, 27.69], [3.44, 1.04, 27.84], [5.74, 3.66, 53.19], [4.6, 1.65, 51.9], [4.59, 1.66, 49.11], [2.29, 5.66, 47.82], [4.58, 1.66, 44.69], [3.44, 3.66, 43.4], [3.44, 3.66, 40.62], [4.58, 1.66, 39.33], [3.44, 3.66, 36.2], [2.3, 1.65, 34.91], [5.7, 11.66, 32.13], [3.45, 3.64, 30.85], [5.74, 7.66, 53.19], [4.6, 5.66, 51.9], [4.59, 5.66, 49.11], [2.29, 9.66, 47.82], [4.58, 5.66, 44.69], [3.44, 7.66, 43.4], [3.44, 7.66, 40.62], [4.58, 5.66, 39.33], [3.44, 7.66, 36.2], [2.3, 5.65, 34.91], [5.76, 3.69, 32.13], [3.45, 7.64, 30.88], [2.3, 5.66, 53.19], [1.16, 3.65, 51.9], [1.15, 3.66, 49.11], [5.73, 7.66, 47.82], [1.15, 3.66, 44.69], [0.0, 5.66, 43.4], [0.0, 5.66, 40.62], [1.14, 3.66, 39.33], [6.88, 5.66, 36.2], [5.74, 3.66, 34.92], [2.33, 1.62, 32.12], [0.0, 5.65, 30.76], [5.74, 11.66, 53.19], [4.6, 9.66, 51.9], [4.59, 9.66, 49.11], [2.29, 1.66, 47.82], [4.58, 9.66, 44.69], [3.44, 11.66, 43.4], [3.44, 11.66, 40.62], [4.58, 9.66, 39.33], [3.44, 11.66, 36.2], [2.3, 9.66, 34.92], [5.77, 7.62, 32.13], [3.44, 11.64, 30.77], [2.3, 9.66, 53.19], [1.16, 7.66, 51.9], [1.15, 7.66, 49.11], [5.73, 11.66, 47.82], [1.15, 7.66, 44.69], [0.0, 9.66, 43.4], [0.0, 9.66, 40.62], [1.14, 7.66, 39.33], [6.88, 9.66, 36.2], [5.74, 7.65, 34.92], [2.26, 5.63, 32.11], [0.02, 9.66, 30.89], [2.3, 1.66, 53.19], [1.16, 11.66, 51.9], [1.15, 11.66, 49.11], [5.73, 3.66, 47.82], [1.15, 11.66, 44.69], [0.0, 1.66, 43.4], [0.0, 1.66, 40.62], [1.14, 11.66, 39.33], [6.88, 1.66, 36.2], [5.74, 11.66, 34.92], [2.34, 9.68, 32.15], [0.0, 1.67, 30.89]], "relaxed_positions_A": [[6.88, 10.56, 7.29], [1.72, 3.04, 7.43], [1.72, 9.08, 7.51], [1.72, 5.42, 7.78], [1.72, 1.0, 8.76], [0.0, 3.39, 8.88], [6.88, 11.63, 9.12], [0.0, 5.6, 9.12], [6.88, 7.76, 9.4], [1.72, 10.24, 9.54], [1.72, 5.71, 10.58], [1.72, 2.17, 10.9], [1.72, 8.1, 10.95], [0.0, 0.59, 11.05], [0.0, 6.72, 12.85], [1.72, 11.21, 12.97], [1.72, 5.15, 13.06], [1.72, 1.62, 13.35], [1.72, 9.09, 14.36], [0.0, 11.58, 14.51], [0.0, 7.72, 14.77], [0.0, 1.72, 14.77], [0.0, 3.87, 15.02], [1.72, 6.36, 15.17], [1.72, 1.83, 16.18], [1.72, 10.3, 16.48], [1.72, 4.24, 16.57], [0.0, 8.73, 16.68], [0.0, 2.86, 18.46], [1.72, 7.34, 18.58], [1.72, 1.28, 18.66], [1.72, 9.76, 18.96], [1.72, 5.22, 19.97], [0.0, 7.71, 20.12], [0.0, 3.86, 20.37], [0.0, 9.86, 20.37], [0.0, 0.01, 20.63], [1.72, 2.5, 20.78], [1.72, 9.97, 21.79], [1.72, 6.44, 22.09], [1.72, 0.38, 22.17], [0.0, 4.86, 22.29], [6.88, 10.99, 24.07], [1.72, 3.5, 24.17], [1.72, 9.42, 24.24], [1.72, 5.87, 24.57], [1.72, 1.35, 25.57], [-0.0, 3.82, 25.73], [6.88, 11.96, 25.99], [6.88, 5.98, 26.02], [6.88, 8.18, 26.24], [1.72, 10.59, 26.37], [1.72, 6.16, 27.37], [1.71, 2.51, 27.59], [1.72, 8.54, 27.7], [6.88, 0.99, 27.82], [3.44, 10.56, 7.29], [5.16, 3.04, 7.43], [5.16, 9.08, 7.51], [5.16, 5.42, 7.78], [5.16, 1.0, 8.76], [3.44, 3.39, 8.88], [3.44, 11.63, 9.12], [3.44, 5.6, 9.12], [3.44, 7.76, 9.4], [5.16, 10.24, 9.54], [5.16, 5.71, 10.58], [5.16, 2.17, 10.9], [5.16, 8.1, 10.95], [3.44, 0.59, 11.05], [3.44, 6.72, 12.85], [5.16, 11.21, 12.97], [5.16, 5.15, 13.06], [5.16, 1.62, 13.35], [5.16, 9.09, 14.36], [3.44, 11.58, 14.51], [3.44, 7.72, 14.77], [3.44, 1.72, 14.77], [3.44, 3.87, 15.02], [5.16, 6.36, 15.17], [5.16, 1.83, 16.18], [5.16, 10.3, 16.48], [5.16, 4.24, 16.57], [3.44, 8.73, 16.68], [3.44, 2.86, 18.46], [5.16, 7.34, 18.58], [5.16, 1.28, 18.66], [5.16, 9.76, 18.96], [5.16, 5.22, 19.97], [3.44, 7.71, 20.12], [3.44, 3.86, 20.37], [3.44, 9.86, 20.37], [3.44, 0.01, 20.63], [5.16, 2.5, 20.78], [5.16, 9.97, 21.79], [5.16, 6.44, 22.09], [5.16, 0.38, 22.17], [3.44, 4.86, 22.29], [3.44, 10.99, 24.07], [5.16, 3.5, 24.17], [5.15, 9.42, 24.24], [5.16, 5.87, 24.57], [5.15, 1.35, 25.57], [3.44, 3.82, 25.75], [3.44, 11.97, 26.0], [3.44, 5.97, 26.03], [3.44, 8.17, 26.24], [5.15, 10.59, 26.37], [5.16, 6.16, 27.37], [5.16, 2.51, 27.59], [5.16, 8.54, 27.69], [3.44, 1.04, 27.83], [5.74, 3.65, 53.19], [4.6, 1.65, 51.89], [4.59, 1.65, 49.11], [2.29, 5.66, 47.82], [4.59, 1.65, 44.69], [3.45, 3.65, 43.4], [3.45, 3.66, 40.61], [4.59, 1.66, 39.32], [3.44, 3.65, 36.2], [2.31, 1.65, 34.91], [5.7, 11.66, 32.13], [3.45, 3.64, 30.84], [5.74, 7.65, 53.19], [4.6, 5.65, 51.89], [4.59, 5.66, 49.11], [2.29, 9.66, 47.82], [4.59, 5.65, 44.69], [3.45, 7.65, 43.4], [3.45, 7.66, 40.61], [4.59, 5.66, 39.32], [3.44, 7.65, 36.2], [2.3, 5.65, 34.91], [5.75, 3.69, 32.13], [3.44, 7.64, 30.88], [2.3, 5.65, 53.19], [1.16, 3.65, 51.89], [1.15, 3.66, 49.11], [5.73, 7.66, 47.82], [1.15, 3.65, 44.69], [0.01, 5.65, 43.4], [0.01, 5.66, 40.61], [1.15, 3.66, 39.32], [6.88, 5.65, 36.2], [5.74, 3.66, 34.92], [2.32, 1.62, 32.12], [-0.0, 5.65, 30.77], [5.74, 11.65, 53.19], [4.6, 9.65, 51.89], [4.59, 9.66, 49.11], [2.29, 1.66, 47.82], [4.59, 9.65, 44.69], [3.45, 11.65, 43.4], [3.45, 11.66, 40.61], [4.59, 9.66, 39.32], [3.44, 11.65, 36.2], [2.3, 9.65, 34.92], [5.77, 7.63, 32.13], [3.44, 11.64, 30.78], [2.3, 9.65, 53.19], [1.16, 7.65, 51.89], [1.15, 7.66, 49.11], [5.73, 11.66, 47.82], [1.15, 7.65, 44.69], [0.01, 9.65, 43.4], [0.01, 9.66, 40.61], [1.15, 7.66, 39.32], [6.88, 9.65, 36.2], [5.74, 7.65, 34.91], [2.27, 5.63, 32.11], [0.01, 9.67, 30.88], [2.3, 1.65, 53.19], [1.16, 11.65, 51.89], [1.15, 11.66, 49.11], [5.73, 3.66, 47.82], [1.15, 11.65, 44.69], [0.01, 1.65, 43.4], [0.01, 1.65, 40.61], [1.15, 11.66, 39.32], [6.88, 1.65, 36.2], [5.74, 11.65, 34.91], [2.33, 9.68, 32.14], [-0.0, 1.67, 30.88]], "largest_force_eV_per_A": 0.015}, "run_times": ["structure search with the learned potential PET-MAD and D3 (184 atoms): 508 s on 16 vCPUs (AMD EPYC).", "r²SCAN+rVV10 potentials and edges of a bulk crystal in our DFT code, 2 runs (4 to 14 atoms): 8 s each on 16 vCPUs (AMD EPYC, Intel Xeon).", "HSE06 band edges of a bulk crystal in our DFT code, 2 runs (4 to 14 atoms): 11 to 13 s each on 16 vCPUs (AMD EPYC, Intel Xeon).", "r²SCAN+rVV10 relaxation of a slab in our DFT code, 3 runs (72 to 184 atoms): 44 to 449 s each on 16 vCPUs (AMD EPYC, Intel Xeon).", "r²SCAN+rVV10 single point of a slab in our DFT code, 3 runs (72 to 184 atoms): 64 to 420 s each on 16 vCPUs (AMD EPYC)."]}